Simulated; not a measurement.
{"series": "Adsorption of BCl3 on monoclinic HfO₂(-111), beyond DFT", "what_changes": "how the surface is ended", "about": "These values are gathered from the members' own records, and the series may have further members that aren't given here. A pair of members is compared in the methods that have both. The methods disagree on it if two put it in opposite orders, each by more than any stated margin, and it's otherwise too close to tell if one is within that margin. Signs are counted likewise. A percentage is null where the mean size is within the margin. Agreement between methods doesn't show that they're right.", "quantities": [{"quantity": "adsorption energy, in eV", "methods_and_checks": ["Plane-wave PAW DFT, with one adsorbate in a periodic slab's cell. A learned potential proposed the poses, r²SCAN+rVV10 relaxed the best, and the other functionals took its lowest structure, which they relaxed again on metals and left as it was elsewhere, so another form may be lower in them. Each value is for the lowest structure found in which the adsorbate stays whole, counted from the clean slab and the free adsorbate, and is negative for binding. A member that reacted in every start, or in effect in its lowest structure, is missing. Reactions weren't searched for and no barrier was calculated, so a member with no remark on a lower product may be only metastable too. Members can also differ in their cell, as each one's coverage shows, and unlike surfaces in their slab's thickness and in how fully they're ended. The methods beyond DFT are single points on r²SCAN+rVV10's structures. The RPA takes the whole slab and PBEsol's orbitals, and rSE adds renormalised single excitations. A CCSD(T)-corrected value is RPA+rSE's on the slab, or failing that r²SCAN+rVV10's, plus CCSD(T)'s difference from it on a capped cluster."], "members": [{"member": "bare monoclinic HfO₂(-111)", "note": "0.8 per nm²; B bonded to the surface's O at 1.37 Å; in r²SCAN+rVV10 its class is unchecked against measurements; in RPA+rSE its class is unchecked against measurements", "RPA+rSE": -2.82, "RPA": -2.72, "r²SCAN+rVV10": -2.95, "rev-vdW-DF2": -2.57, "RPBE-D3": -2.29, "HSE06-D3": -3.12, "ωB97M-V": -3.07}, {"member": "fluorinated monoclinic HfO₂(-111), with 18.3 F per nm²", "note": "0.8 per nm²; no bond to the surface; counted from a metastable form of the clean slab; in r²SCAN+rVV10 its class is unchecked against measurements; in RPA+rSE its class is unchecked against measurements", "RPA+rSE": -0.41, "RPA": -0.32, "r²SCAN+rVV10": -0.44, "rev-vdW-DF2": -0.32, "RPBE-D3": -0.29, "HSE06-D3": -0.51, "ωB97M-V": -0.48}, {"member": "hydroxylated monoclinic HfO₂(-111), with 2.3 terminal OH and 2.3 bridging OH per nm²", "note": "0.8 per nm²; Cl bonded to the surface's Hf at 2.62 Å, hydrogen-bonded, with 1 O–H bond of the slab opened; in r²SCAN+rVV10 its class is unchecked against measurements; in RPA+rSE its class is unchecked against measurements", "RPA+rSE": -2.27, "RPA": -2.16, "r²SCAN+rVV10": -2.38, "rev-vdW-DF2": -2.06, "RPBE-D3": -1.85, "HSE06-D3": -2.5, "ωB97M-V": -2.46}], "agreement": {"margin": 0.05, "all methods": {"on_each_member's_sign": {"agree": 3, "disagree": 0}, "on_each_pair's_order": {"agree": 3, "disagree": 0}}, "RPA against RPA+rSE": {"on_each_member's_sign": {"agree": 3, "disagree": 0}, "on_each_pair's_order": {"agree": 3, "disagree": 0}, "mean_difference": 0.1, "mean_absolute_difference_as_percent_of_the_mean_size": 5.5, "mean_absolute_difference_in_changes_between_members_as_percent_of_their_mean_size": 0.8}, "r²SCAN+rVV10 against RPA+rSE": {"on_each_member's_sign": {"agree": 3, "disagree": 0}, "on_each_pair's_order": {"agree": 3, "disagree": 0}, "mean_difference": -0.09, "mean_absolute_difference_as_percent_of_the_mean_size": 4.9, "mean_absolute_difference_in_changes_between_members_as_percent_of_their_mean_size": 4.1}, "rev-vdW-DF2 against RPA+rSE": {"on_each_member's_sign": {"agree": 3, "disagree": 0}, "on_each_pair's_order": {"agree": 3, "disagree": 0}, "mean_difference": 0.183, "mean_absolute_difference_as_percent_of_the_mean_size": 10.0, "mean_absolute_difference_in_changes_between_members_as_percent_of_their_mean_size": 6.6}, "RPBE-D3 against RPA+rSE": {"on_each_member's_sign": {"agree": 3, "disagree": 0}, "on_each_pair's_order": {"agree": 3, "disagree": 0}, "mean_difference": 0.357, "mean_absolute_difference_as_percent_of_the_mean_size": 19.5, "mean_absolute_difference_in_changes_between_members_as_percent_of_their_mean_size": 17.0}, "HSE06-D3 against RPA+rSE": {"on_each_member's_sign": {"agree": 3, "disagree": 0}, "on_each_pair's_order": {"agree": 3, "disagree": 0}, "mean_difference": -0.21, "mean_absolute_difference_as_percent_of_the_mean_size": 11.5, "mean_absolute_difference_in_changes_between_members_as_percent_of_their_mean_size": 8.3}, "ωB97M-V against RPA+rSE": {"on_each_member's_sign": {"agree": 3, "disagree": 0}, "on_each_pair's_order": {"agree": 3, "disagree": 0}, "mean_difference": -0.17, "mean_absolute_difference_as_percent_of_the_mean_size": 9.3, "mean_absolute_difference_in_changes_between_members_as_percent_of_their_mean_size": 7.5}}}]}